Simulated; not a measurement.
{"series": "Bi clusters on bare TiC(100)", "what_changes": "the number of atoms", "about": "These values are gathered from the members' own records, and the series may have further members that aren't given here. A pair of members is compared in the methods that have both. The methods disagree on it if two put it in opposite orders, each by more than any stated margin, and it's otherwise too close to tell if one is within that margin. Signs are counted likewise. A percentage is null where the mean size is within the margin. Agreement between methods doesn't show that they're right.", "quantities": [{"quantity": "binding of the last atom, against a lone adatom, in eV", "methods_and_checks": ["Slab DFT in our DFT code, on the lowest flat and heaped clusters that a search with learned potentials and DFT found. Each semilocal method relaxed those, and any hybrid's or VASP's values are single points. A positive binding is a gain. One that breaks or much stretches a bond of the slab counts as reacted, and is used only where no other was found, or where most clusters react. A cluster is heaped if an atom sits on top of others, or stands over 1.2 Å above one and clearly further from the slab, so an upright one counts. Any other is called flat, and can be tilted, puckered or even three-dimensional. Either may be a saddle. This method missed our own marks against measurements. In r²SCAN+rVV10, dimers' binding on metals had a median error of 47% (0.09 eV; always guessing the measured median gives 34%), too strong in 6 of 14, with the right sign in 10 of 11 changes over 0.1 eV. Lone atoms' binding, nearly all on metals, had a median error of 26% (0.53 eV; always guessing the measured median gives 15%), too strong in 21 of 26, with the right sign in 48 of 62 changes over 0.1 eV. Whether the flat cluster of six is the lower gave the observed wetting in 50 of 59 pairs, and wrongly said 'wets' in 9 and 'does not wet' in 0, while guessing that metals alone are wetted gets 50. No nitride, silica or passivated face was among these. The search can miss a form's lowest cluster, and the slab, its mesh or a sheet's cell can be too small. A search of twice the effort from another seed, on 25 random pairs whose surface mostly stays intact, ended over 0.1 eV lower for 8 of 129 structures and as much higher for 1 (by at most 1.2 eV, or 11% of that one's binding against free atoms). It found 6 forms that the first hadn't, and missed 3. With a denser mesh (and a metal one layer thicker) or a wider sheet, the binding per atom of 12 clusters of four against free atoms moved by at most 0.09 eV (2%). Heaped less flat moved by at most 0.11 eV (10% of its mean size), but for one case whose new search missed the lowest heap, by 2.0 eV."], "members": [{"member": "2 atoms", "r²SCAN+rVV10": 1.08, "RPBE": 1.03, "PBEsol": 1.04}, {"member": "3 atoms", "r²SCAN+rVV10": 0.53, "RPBE": 0.49, "PBEsol": 0.52}, {"member": "4 atoms", "r²SCAN+rVV10": 0.67, "RPBE": 0.62, "PBEsol": 0.72}, {"member": "5 atoms", "note": "Its own record lists doubts.", "r²SCAN+rVV10": 0.49, "RPBE": 0.58, "PBEsol": 0.5}, {"member": "6 atoms", "note": "Its own record lists doubts.", "r²SCAN+rVV10": 0.37, "RPBE": 0.2, "PBEsol": 0.43}], "agreement": {"margin": 0.05, "all methods": {"on_each_member's_sign": {"agree": 5, "disagree": 0}, "on_each_pair's_order": {"agree": 8, "disagree": 0, "too_close_to_tell": 2}}, "RPBE against r²SCAN+rVV10": {"on_each_member's_sign": {"agree": 5, "disagree": 0}, "on_each_pair's_order": {"agree": 8, "disagree": 0, "too_close_to_tell": 2}, "mean_difference": -0.044, "mean_absolute_difference_as_percent_of_the_mean_size": 12.7, "mean_absolute_difference_in_changes_between_members_as_percent_of_their_mean_size": 33.1}, "PBEsol against r²SCAN+rVV10": {"on_each_member's_sign": {"agree": 5, "disagree": 0}, "on_each_pair's_order": {"agree": 9, "disagree": 0, "too_close_to_tell": 1}, "mean_difference": 0.014, "mean_absolute_difference_as_percent_of_the_mean_size": 5.4, "mean_absolute_difference_in_changes_between_members_as_percent_of_their_mean_size": 16.2}}}, {"quantity": "heaped less flat, for the whole cluster (positive if flat is lower), in eV", "methods_and_checks": ["Slab DFT in our DFT code, on the lowest flat and heaped clusters that a search with learned potentials and DFT found. Each semilocal method relaxed those, and any hybrid's or VASP's values are single points. A positive binding is a gain. One that breaks or much stretches a bond of the slab counts as reacted, and is used only where no other was found, or where most clusters react. A cluster is heaped if an atom sits on top of others, or stands over 1.2 Å above one and clearly further from the slab, so an upright one counts. Any other is called flat, and can be tilted, puckered or even three-dimensional. Either may be a saddle. This method missed our own marks against measurements. In r²SCAN+rVV10, dimers' binding on metals had a median error of 47% (0.09 eV; always guessing the measured median gives 34%), too strong in 6 of 14, with the right sign in 10 of 11 changes over 0.1 eV. Lone atoms' binding, nearly all on metals, had a median error of 26% (0.53 eV; always guessing the measured median gives 15%), too strong in 21 of 26, with the right sign in 48 of 62 changes over 0.1 eV. Whether the flat cluster of six is the lower gave the observed wetting in 50 of 59 pairs, and wrongly said 'wets' in 9 and 'does not wet' in 0, while guessing that metals alone are wetted gets 50. No nitride, silica or passivated face was among these. The search can miss a form's lowest cluster, and the slab, its mesh or a sheet's cell can be too small. A search of twice the effort from another seed, on 25 random pairs whose surface mostly stays intact, ended over 0.1 eV lower for 8 of 129 structures and as much higher for 1 (by at most 1.2 eV, or 11% of that one's binding against free atoms). It found 6 forms that the first hadn't, and missed 3. With a denser mesh (and a metal one layer thicker) or a wider sheet, the binding per atom of 12 clusters of four against free atoms moved by at most 0.09 eV (2%). Heaped less flat moved by at most 0.11 eV (10% of its mean size), but for one case whose new search missed the lowest heap, by 2.0 eV."], "members": [{"member": "3 atoms", "r²SCAN+rVV10": 1.33, "RPBE": 0.98, "PBEsol": 1.38}, {"member": "4 atoms", "r²SCAN+rVV10": 1.18, "RPBE": 0.83, "PBEsol": 1.22}, {"member": "5 atoms", "note": "Its own record lists doubts.", "r²SCAN+rVV10": 1.16, "RPBE": 0.93, "PBEsol": 1.19}, {"member": "6 atoms", "note": "Its own record lists doubts.", "r²SCAN+rVV10": 0.86, "RPBE": 0.53, "PBEsol": 0.91}], "agreement": {"margin": 0.05, "all methods": {"on_each_member's_sign": {"agree": 4, "disagree": 0}, "on_each_pair's_order": {"agree": 4, "disagree": 0, "too_close_to_tell": 2}}, "RPBE against r²SCAN+rVV10": {"on_each_member's_sign": {"agree": 4, "disagree": 0}, "on_each_pair's_order": {"agree": 4, "disagree": 0, "too_close_to_tell": 2}, "mean_difference": -0.315, "mean_absolute_difference_as_percent_of_the_mean_size": 27.8, "mean_absolute_difference_in_changes_between_members_as_percent_of_their_mean_size": 26.6}, "PBEsol against r²SCAN+rVV10": {"on_each_member's_sign": {"agree": 4, "disagree": 0}, "on_each_pair's_order": {"agree": 5, "disagree": 0, "too_close_to_tell": 1}, "mean_difference": 0.0425, "mean_absolute_difference_as_percent_of_the_mean_size": 3.8, "mean_absolute_difference_in_changes_between_members_as_percent_of_their_mean_size": 4.9}}}]}